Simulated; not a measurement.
{"film": "amorphous InGaZnO₄ of low density (5.24 g/cm³)", "defect": "a doubly ionised oxygen vacancy", "series": "Oxygen vacancies in whole cells of amorphous In–Ga–Zn oxides, from film to film", "method": "Plane-wave PAW DFT in our DFT code, at the one k-point (¼, ¼, ¼) and at the film's own fixed lattice. r²SCAN found the structures, with the middle of a smooth cutoff at 330 eV in the searches and then at 540 eV. HSE06, DD-PBE0 and HISS are single points at those structures, at 510 eV. DD-PBE0 has 1/ε∞ = 0.307 of exact exchange, by the film's calculated ε∞, and HISS is a double range-separated hybrid. An even number of electrons was relaxed without spin, and then tested for a lower magnetic state in r²SCAN, but not in the hybrids. \"HSE06, relaxed\" has each structure converged again in HSE06. The search alone was at the k-point (½, ½, ½). A site is named by the metals about its O in the perfect film. A vacancy's site is the O's place that is left over when all O are matched to those by the least movement. The vacancy was relaxed at every O, and again with each near O halfway into it. Further starts came from a learned potential, which relaxed nine hard shakes at every O, and annealed the 16 lowest sites for 16 ps at up to 900 K. The neutral vacancy was relaxed at every O and about the lowest ionised forms, with metals drawn together, but had no anneal of its own, which may raise the level. A neutral form counts only if it keeps its electrons, though one that gives them to the conduction band may lie lower. A minimum or a hop wasn't kept if its atoms that move over 0.5 Å (16 or more, for a neutral form) form a chain across the cell, and so join their own images. A glass can relax for good when it's disturbed. So at low or limiting minima the defect was undone and the film relaxed, and any gain of over 0.05 eV was added back there, and at each minimum that is nearer to that film than to the first. That test can miss a gain, so a low site may still owe some of its depth to one. It can also find a gain that a form hadn't taken, which puts that form too high. A vacancy's O was put back in its own place and in other holes, 24 of them for the lowest sites. Hops between those minima were then tried in rounds, the likeliest to carry the flow first, by nudged elastic bands, and each saddle was converged and relaxed down both sides. It gets the lesser of their gains, and lies no lower than either. A converged elastic band also joins its own ends, at its top, and a low one that failed to was run longer, with twice the images. A band can step over a narrow saddle or a gain, or pass through a minimum or a hop that spans the cell, and so may join its ends too low. A minimum's chain across the cell was counted from the first film. But once the search had ended, up to two refused minima of charge +2 were tested further, if they lay over 0.05 eV under the lowest and had no chain as counted from a film that had relaxed for good. Each was kept if it stayed that low after more tests for a gain, and also after allowing for its change against plain vacancies in a cell four times as large. A gain that those tests found was also added back at any kept minimum that is nearer to its film than to every earlier one. The long-range barrier is the top of the lowest way that was found from a site to its own periodic image, over the cell's lowest site, without the zero-point energy. The diffusivity D is that of one defect in equilibrium on the whole periodic network, as the mean of three axes. The search aims at the lowest way in any direction, so D is often that of one channel, which repeats from cell to cell. Rates are from harmonic transition-state theory with quantum modes and no thermal expansion, times Skodje and Truhlar's tunnelling factor for a parabolic barrier. A prefactor is one saddle's rate divided by exp(−barrier/kT), so it includes the zero-point energy, which the barrier leaves out. Every method's rate has r²SCAN's prefactor, in which any other mode within 15 cm⁻¹ of zero counts as 15. The modes are the whole cell's, at the search's settings. A site's share of the time includes its vibrations' free energy, and a rate from the lowest site counts only for that site's share. Only the sites and saddles that matter most were converged at 540 eV, and have their own hybrids and modes. The rest keep the search's energies, moved as those moved on average, though a hybrid can reorder them by a few tenths of an eV. A linear fit of ours, of the hybrids' energies to interatomic distances, then picked any further minima of charge +2 that a hybrid might put under the lowest, and up to three of those were converged too. One was passed over if it lay in another relaxed film, or if its own or a neighbour's undoing showed a gain in r²SCAN, or by that fit one of over half its depth in a hybrid. No value is the fit's. It also picked saddles to converge, where their assumed heights made a hybrid's way across seem too low or too high. A step's free energy is never taken as lower than that of either end. Where unconverged minima more than halved D in that way, the weightiest were converged too. A missed hop would make D too low, and a missed deeper site too high. A real film also has rarer and deeper sites than one cell, and other defects that trap, so fewer defects should move more slowly there. A formation energy has the Fermi level at the same method's conduction edge, with the atoms at rest, counts O from ½O₂ and H from ½H₂, and has Kumagai and Oba's correction for a charge's images, as the mean over the cell's converged structures at that charge. The level is the Fermi level at which the lowest forms that were found at the two charges tie, wherever they lie in the cell. It's counted from that edge, so one in the gap is negative. D is the vacancy's, as the net flow of O that it carries, and not a tracer's. D at the edge is for the Fermi level at the conduction edge, if the ionised vacancy freely becomes the cell's lowest neutral one, which is assumed not to move. That one's hops would raise it, and a lower neutral form would lower it. It leaves out the charge +1, and the change in vibrations between those two. In, Ga and Zn count as bonded to O within 2.65, 2.35 and 2.5 Å, and to H within 2.45, 2.2 and 2.25. A bond to O is broken or made if it passes that by 0.15 Å on both sides.", "film's_making": "The film is modelled by 8 cubic, periodic and stoichiometric cells of 168 atoms, with no surface and no hydrogen of their own. A learned potential cooled each from a melt, at 10 K/ps from 1,900 to 700 K, in a swollen box that it then released, which left it less dense, with wider voids. r²SCAN relaxed the cells to zero pressure, though a cube keeps a shear stress of about 1 GPa, and aged them: it put a vacancy (neutral, and +2) or a proton at each O, or a hydride beside each metal atom, relaxed, undid that and relaxed again, and kept any form that was over 0.04 eV lower with no O–O or metal–metal bond. A wider search can still find lower ones. A sputtered or ALD film isn't made so, and its structure may differ.", "known_errors": "An ionised vacancy's change fills much of so small a cell, so one cell's figures are rough. In six cells of different compositions, r²SCAN's search went on with more starts at every O, about 65% more hops and a longer anneal at 1,000 K. That found a lower way across in three, by 0.10 to 0.32 eV, and moved the barrier by 0.13 eV (root mean square; 9%) and D at 300 °C by 0.9 of a decade. In 12 cells the lowest site and the two weightiest saddles were converged again in a cell eight times as large, in r²SCAN at the lower cutoff and with no new search. The heights of 19 saddles moved by 0.27 eV (root mean square; 19% of the mean barrier), and by up to 0.8, while 5 didn't converge. None of those cells was of lowered density. A minimum that is nearer to several relaxed films than to the first takes the greatest of their gains, which may be too much. At the search's own sites every method takes r²SCAN's gain, which the lowest has in about a third of the cells. Some of a site's depth in a hybrid may be a gain of the film's that r²SCAN lacks. The remaining tests were of single hops in such films. At the full cutoff and with opposite finite differences, 12 hops' r²SCAN prefactors moved by 0.08 of a decade (root mean square; 20%), but the harmonic approximation itself wasn't tested. At the same structures, 31 r²SCAN barriers differed in VASP by 0.05 eV (root mean square; 6%). Against the RPA at the same structures, 36 barriers of defects with H were on average 12% lower in r²SCAN, and 7 to 8% in HSE06 and DD-PBE0, while HISS's scattered by 12%. For 24 of bare vacancies, the root mean square difference was 5% in HSE06 and DD-PBE0, 10% in r²SCAN and 14% in HISS.", "lab_check": "We found no measured barrier or rate that is known to be this defect's, so these values are unchecked. Models of films' anneals and transistors' drift that were built on like calculations have missed their tests against measurements.", "cell": {"name": "cell 3", "atoms": "In24 Ga24 Zn24 O96", "side_Å": 13.47, "film's_density_g/cm³": 5.24, "defects_per_cm³": "4e+20"}, "search": "667 relaxations and 630 tried hops gave 527 minima and 275 saddles that were kept. Of those, 6 sites and 8 tops were converged at 540 eV and kept, which in r²SCAN at 300 °C have 92% of the defect's time and 98% of the resistance. The main ones are given.", "lowest_sites": [{"site": "O 97 (In2Zn)", "film's_change": {"furthest_move": "In by 1.99 Å", "move_over_0.5_Å": "7 In, 15 O, 6 Zn and 1 Ga", "bonds_broken": "10 In–O, 1 Ga–O and 7 Zn–O", "bonds_made": "10 In–O and 8 Zn–O"}, "over_the_lowest_eV": {"r²SCAN": 0.0, "HSE06": 0.0, "DD-PBE0": 0.0, "HISS": 0.0, "HSE06, relaxed": 0.0}, "share_of_the_defect's_time_in_r²SCAN": {"100 °C": "64%", "400 °C": "15%"}, "notes": ["Here or in a minimum beside it the film itself has relaxed for good, for which 1.30 eV, from the search, was added to every method's energy."]}, {"site": "O 164 (InGaZn)", "film's_change": {"furthest_move": "Zn by 2.11 Å", "move_over_0.5_Å": "1 Zn, 2 In, 1 Ga and 5 O", "bonds_broken": "3 In–O and 2 Zn–O", "bonds_made": "1 In–O and 3 Zn–O"}, "over_the_lowest_eV": {"r²SCAN": 0.13, "HSE06": 0.18, "DD-PBE0": 0.19, "HISS": 0.24, "HSE06, relaxed": 0.09}, "share_of_the_defect's_time_in_r²SCAN": {"100 °C": "18%", "400 °C": "30%"}, "notes": ["Converging it again in HSE06 moved an atom by 0.4 Å, to the same structure as another site, so the two count once in relaxed HSE06.", "Here or in a minimum beside it the film itself has relaxed for good, for which 0.06 eV, from the search, was added to every method's energy."]}, {"site": "O 164 (InGaZn)", "film's_change": {"furthest_move": "Zn by 2.13 Å", "move_over_0.5_Å": "1 Zn, 2 In, 1 Ga and 4 O", "bonds_broken": "5 In–O and 2 Zn–O", "bonds_made": "2 In–O and 3 Zn–O"}, "over_the_lowest_eV": {"r²SCAN": 0.14, "HSE06": 0.12, "DD-PBE0": 0.1, "HISS": 0.12, "HSE06, relaxed": 0.09}, "share_of_the_defect's_time_in_r²SCAN": {"100 °C": "16%", "400 °C": "35%"}, "notes": ["Here or in a minimum beside it the film itself has relaxed for good, for which 0.06 eV, from the search, was added to every method's energy."]}], "lowest_way_across_in_r²SCAN": {"steps": 8, "sites": "O 85 (GaZn2), O 164 (InGaZn), O 74 (In2Zn), O 85 (GaZn2)"}, "limiting_steps": [{"step": "the film rearranges about the defect", "top": "a saddle", "sites": ["In2Zn", "GaZn2"], "O_moves_Å": 0.58, "film's_change": {"furthest_move": "O by 1.21 Å", "move_over_0.5_Å": "4 O, 1 Ga and 1 In", "bonds_broken": "1 In–O and 1 Ga–O", "bonds_made": "2 In–O and 2 Ga–O"}, "moving_O's_metals": "Zn at 1.85 Å (4 O), Zn at 1.94 Å (4 O), In at 2.14 Å (6 O)", "atoms_within_3.5_Å_of_the_moving_O_xyz": "O 0.00 0.00 0.00; Zn 1.53 1.02 -0.25; Zn -1.76 -0.26 -0.77; In -0.46 -1.49 1.46; O -1.57 0.22 2.12; O -1.69 -2.18 -0.37; O 2.80 -0.17 -1.13; O 0.92 -2.91 0.52; O 1.30 1.78 -2.31; In -0.80 2.04 2.49; In 2.55 -2.14 -0.62; O -1.99 0.23 -2.73; Zn -0.31 -3.16 -1.22; O 1.06 1.13 3.09", "imaginary_wavenumber_cm⁻¹": 79, "over_the_lowest_site_eV": {"r²SCAN": 1.51, "HISS": 1.83}, "prefactor_from_r²SCAN's_lowest_site_THz": {"100 °C": 780.0, "200 °C": 910.0, "300 °C": 990.0, "400 °C": 1000.0}, "share_of_the_network's_resistance_in_r²SCAN": {"100 °C": "36%", "400 °C": "38%"}, "sets_the_barrier_in": ["HSE06", "DD-PBE0", "HSE06, relaxed"]}, {"step": "the film rearranges about the defect", "top": "a saddle", "sites": ["In2Zn", "GaZn2"], "O_moves_Å": 0.92, "film's_change": {"furthest_move": "Ga by 1.08 Å", "move_over_0.5_Å": "1 Ga and 2 O", "bonds_broken": "1 Ga–O", "bonds_made": "1 In–O and 1 Ga–O"}, "moving_O's_metals": "Zn at 1.93 Å (4 O), Zn at 2.02 Å (4 O), In at 2.35 Å (6 O)", "atoms_within_3.5_Å_of_the_moving_O_xyz": "O 0.00 0.00 0.00; Zn -0.82 0.73 -1.59; Zn 0.00 -1.03 1.74; In 0.04 2.25 0.66; Ga -0.52 -2.36 -0.86; O -0.43 -2.75 0.86; O -2.01 1.93 1.31; O -0.37 2.77 -1.30; O 0.33 1.60 2.64; O -0.36 -0.25 -3.19; O 0.88 -2.63 -1.91; O -2.78 1.28 -1.58; O -1.33 -0.61 3.14; In 1.66 -1.04 -2.87", "imaginary_wavenumber_cm⁻¹": 137, "over_the_lowest_site_eV": {"r²SCAN": 1.46, "HSE06": 1.75, "DD-PBE0": 1.8, "HISS": 1.97, "HSE06, relaxed": 1.71}, "prefactor_from_r²SCAN's_lowest_site_THz": {"100 °C": 330.0, "200 °C": 310.0, "300 °C": 310.0, "400 °C": 300.0}, "share_of_the_network's_resistance_in_r²SCAN": {"100 °C": "30%", "400 °C": "13%"}, "sets_the_barrier_in": ["r²SCAN"]}, {"step": "the film rearranges about the defect", "top": "a saddle", "sites": ["GaZn2", "In2Zn"], "O_moves_Å": 1.41, "film's_change": {"furthest_move": "O by 1.41 Å", "move_over_0.5_Å": "6 O, 1 Ga, 1 In and 1 Zn", "bonds_broken": "2 In–O, 2 Ga–O and 2 Zn–O", "bonds_made": "1 In–O, 1 Ga–O and 1 Zn–O"}, "moving_O's_metals": "Zn at 1.81 Å (3 O), Zn at 1.89 Å (4 O)", "atoms_within_3.5_Å_of_the_moving_O_xyz": "O 0.00 0.00 0.00; Zn -1.16 0.92 -1.05; Zn 0.18 0.06 1.88; O 1.00 -2.01 -1.73; In 1.49 -0.21 -2.41; Ga -0.58 -2.58 -1.18; O -0.55 0.41 -2.90; O 0.65 1.98 2.28; O -2.15 -1.85 -1.86; O -0.51 -3.42 0.40; O -1.34 0.15 3.23", "imaginary_wavenumber_cm⁻¹": 87, "over_the_lowest_site_eV": {"r²SCAN": 1.59, "DD-PBE0": 1.81, "HISS": 1.87, "HSE06, relaxed": 1.74}, "prefactor_from_r²SCAN's_lowest_site_THz": {"100 °C": 1300.0, "200 °C": 1800.0, "300 °C": 2100.0, "400 °C": 2300.0}, "share_of_the_network's_resistance_in_r²SCAN": {"100 °C": "6%", "400 °C": "22%"}}, {"step": "O moves into the vacancy", "top": "a saddle", "sites": ["GaZn2", "In2Zn"], "O_moves_Å": 1.66, "film's_change": {"furthest_move": "O by 1.66 Å", "move_over_0.5_Å": "7 O, 1 Ga and 1 Zn", "bonds_broken": "2 In–O, 2 Ga–O and 2 Zn–O", "bonds_made": "2 Ga–O and 1 Zn–O"}, "atoms_within_3.5_Å_of_the_moving_O_xyz": "O 0.00 0.00 0.00; Zn -1.04 0.96 -1.14; Zn 0.24 0.12 1.85; Ga -0.44 -2.49 -1.22; O 1.11 -1.93 -1.85; O -0.42 0.49 -3.00; In 1.63 -0.19 -2.64; O 0.70 2.13 2.28; O -2.01 -1.79 -1.94; O -0.36 -3.38 0.32; O -1.26 0.22 3.19; O -1.81 2.65 1.29", "imaginary_wavenumber_cm⁻¹": 98, "over_the_lowest_site_eV": {"r²SCAN": 1.58, "HSE06": 1.79, "HSE06, relaxed": 1.74}, "prefactor_from_r²SCAN's_lowest_site_THz": {"100 °C": 230.0, "200 °C": 310.0, "300 °C": 360.0, "400 °C": 400.0}, "share_of_the_network's_resistance_in_r²SCAN": {"100 °C": "1%", "400 °C": "5%"}, "sets_the_barrier_in": ["HISS"]}], "long-range_barrier_eV": {"r²SCAN": 1.46}, "its_range_across_methods": {"eV": 0.36, "percent_of_their_mean": 22}, "that_barrier_plus_the_lowest_site's_formation_energy_eV": {"r²SCAN": 3.48, "HSE06": 3.69, "DD-PBE0": 4.81, "HISS": 4.7, "HSE06, relaxed": 3.8}, "plainly_relaxed_vacancies_over_the_lowest_site_in_r²SCAN_eV": {"least": 0.18, "median": 1.81}, "level_(+2/0)_between_the_lowest_forms,_from_the_conduction_edge_eV": {"r²SCAN": 0.27, "HSE06": 0.09, "DD-PBE0": -0.42, "HISS": -0.18}, "diffusivity": {"100 °C": {"log10_of_D_in_cm²/s": {"r²SCAN": -19.5, "HSE06": -22.4, "DD-PBE0": -22.7, "HISS": -24.0, "HSE06, relaxed": -21.9}, "range_in_decades": 4.6, "log10_of_D_at_the_edge": {"r²SCAN": -19.5, "HSE06": -22.4, "DD-PBE0": -33.7, "HISS": -28.5, "HSE06, relaxed": -21.9}}, "200 °C": {"log10_of_D_in_cm²/s": {"r²SCAN": -15.4, "HSE06": -17.6, "DD-PBE0": -17.9, "HISS": -18.9, "HSE06, relaxed": -17.3}, "range_in_decades": 3.5, "log10_of_D_at_the_edge": {"r²SCAN": -15.4, "HSE06": -17.6, "DD-PBE0": -26.3, "HISS": -22.2, "HSE06, relaxed": -17.3}}, "300 °C": {"log10_of_D_in_cm²/s": {"r²SCAN": -12.8, "DD-PBE0": -14.8, "HISS": -15.6}, "range_in_decades": 2.9, "log10_of_D_at_the_edge": {"r²SCAN": -12.8}}, "400 °C": {"log10_of_D_in_cm²/s": {"r²SCAN": -10.9, "HSE06": -12.5, "DD-PBE0": -12.7, "HISS": -13.4, "HSE06, relaxed": -12.2}, "range_in_decades": 2.4, "log10_of_D_at_the_edge": {"r²SCAN": -10.9, "HSE06": -12.5, "HISS": -15.2, "HSE06, relaxed": -12.2}}}, "Arrhenius_fit_of_D": {"activation_energy_eV": {"r²SCAN": 1.42}, "log10_of_D0_in_cm²/s": {"r²SCAN": -0.3, "HSE06": -0.1, "DD-PBE0": -0.2, "HISS": -0.1, "HSE06, relaxed": -0.1}}, "notes": ["The defect was undone at 31 minima of charge +2, and gains of up to 1.30 eV were added back at 35 of all 527. Without that, r²SCAN's barrier in the search would be 2.77 eV and not 1.47.", "In the search's r²SCAN a refused minimum lay 0.12 eV (8% of the long-range barrier) under the lowest site, in a film that had relaxed for good, with the gain that was then known added back. It wasn't kept, as its own or a neighbouring minimum's test found a still lower film, though it may not have taken all that gain.", "After those tests another refused minimum of that sort lay 0.06 eV (4% of the long-range barrier) under the lowest that is kept, in the search's r²SCAN. It didn't have the full tests, which most such minima fail.", "At 1 of these sites and saddles the modes failed, or didn't suit a minimum or a saddle, so the others' stand in."], "run_times": ["rough r²SCAN relaxations of a search, in our DFT code, 154 runs (168 atoms): 56 to 1,745 s each on 4 vCPUs (AMD EPYC, Intel Xeon).", "rough r²SCAN searches for saddles, from guesses or nudged elastic bands, with their descents, in our DFT code, 272 runs (167 atoms): 132 to 5,820 s each on 4 vCPUs (AMD EPYC, Intel Xeon).", "rough r²SCAN relaxations of a search, in our DFT code, 2 runs (168 atoms): 224 to 286 s each on 8 vCPUs (AMD EPYC, Intel Xeon).", "r²SCAN relaxation and single point, in our DFT code, 6 runs (167 atoms): 233 to 723 s each on 8 vCPUs (AMD EPYC, Intel Xeon).", "single points in HSE06, DD-PBE0, HISS, with the search for lower states, in our DFT code, 14 runs (167 atoms): 42 to 74 s each on one H100.", "HSE06 relaxation and single point, in our DFT code, 6 runs (167 atoms): 24 to 32 s each on one H100.", "the whole cell's rough r²SCAN force constants, by finite differences, in our DFT code, 14 runs (167 atoms): 131 to 166 s each on one H100.", "r²SCAN saddle search and single point, in our DFT code, 8 runs (167 atoms): 216 to 804 s each on 8 vCPUs (AMD EPYC, Intel Xeon).", "HSE06 saddle search and single point, in our DFT code, 8 runs (167 atoms): 34 to 63 s each on one H100.", "the molecule O₂ in each method, in our DFT code (2 atoms): 46 s on one H200."]}